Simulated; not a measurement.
{"series": "Single impacts of Xe at 6.8 eV on bare Pt(111), aimed at point 20 of an evenly scattered sequence", "what_changes": "the angle from the normal", "about": "These values are gathered from the members' own records, and the series may have further members that aren't given here. A pair of members is compared in the methods that have both. The methods disagree on it if two put it in opposite orders, each by more than any stated margin, and it's otherwise too close to tell if one is within that margin. Signs are counted likewise. A percentage is null where the mean size is within the margin. Agreement between methods doesn't show that they're right.", "quantities": [{"quantity": "the share of its energy that the projectile takes away, in %", "methods_and_checks": ["Each value is from one trajectory of a neutral atom into a slab at rest, by Born–Oppenheimer dynamics in VASP in the functional that is named. In r²SCAN this method passed our check against measured scattering and trapping of noble gases on Pt and W, which doesn't test damage or sputtering. The periodic cells are small, which can change what leaves and the damage. Such cells were tested against much larger ones with Ar, on a learned potential. Where either cell lost an atom off its top, both lost as many in about 70%. The counts of broken bonds differed by 28% of their mean. Bonds are judged by distance."], "members": [{"member": "30°", "note": "In r²SCAN: The Xe is reflected, and keeps 1.81 eV (26.6% of its energy). Nothing else leaves within 376 fs. No bond is left broken or new.", "r²SCAN": 26.6}, {"member": "45°", "note": "In r²SCAN: The Xe is reflected, and keeps 3.23 eV (47.5% of its energy). Nothing else leaves within 380 fs. No bond is left broken or new.", "r²SCAN": 47.5, "PBEsol": 42.3, "RPBE": 56.8}]}, {"quantity": "the projectile's greatest depth beneath the host's highest atom, in Å", "methods_and_checks": ["Each value is from one trajectory of a neutral atom into a slab at rest, by Born–Oppenheimer dynamics in VASP in the functional that is named. In r²SCAN this method passed our check against measured scattering and trapping of noble gases on Pt and W, which doesn't test damage or sputtering."], "members": [{"member": "30°", "r²SCAN": -1.72}, {"member": "45°", "r²SCAN": -1.84, "PBEsol": -1.81, "RPBE": -1.92}]}, {"quantity": "the greatest kinetic energy of any of the slab's atoms, in eV", "methods_and_checks": ["Each value is from one trajectory of a neutral atom into a slab at rest, by Born–Oppenheimer dynamics in VASP in the functional that is named. In r²SCAN this method passed our check against measured scattering and trapping of noble gases on Pt and W, which doesn't test damage or sputtering."], "members": [{"member": "30°", "r²SCAN": 2.98}, {"member": "45°", "r²SCAN": 2.04, "PBEsol": 2.35, "RPBE": 1.64}]}, {"quantity": "the potential energy at the step with the greatest force on the projectile, in eV", "methods_and_checks": ["Single points in VASP on structures from one r²SCAN trajectory for each member, counted from the slab at rest and the projectile far away. All the methods share those structures, and what an impact leaves is partly chance, so their agreement doesn't make a jump between members a trend. No such energy has been checked against a measurement."], "members": [{"member": "30°", "r²SCAN": 4.3, "r²SCAN+rVV10": 3.96, "PBEsol": 3.65, "RPBE": 5.2}, {"member": "45°", "r²SCAN": 3.36, "r²SCAN+rVV10": 3.01, "PBEsol": 2.76, "RPBE": 4.18}], "agreement": {"margin": 0.2, "all methods": {"on_each_member's_sign": {"agree": 2, "disagree": 0}, "on_each_pair's_order": {"agree": 1, "disagree": 0}}, "r²SCAN+rVV10 against r²SCAN": {"on_each_member's_sign": {"agree": 2, "disagree": 0}, "on_each_pair's_order": {"agree": 1, "disagree": 0}, "mean_difference": -0.345, "mean_absolute_difference_as_percent_of_the_mean_size": 9.0, "mean_absolute_difference_in_changes_between_members_as_percent_of_their_mean_size": 1.1}, "PBEsol against r²SCAN": {"on_each_member's_sign": {"agree": 2, "disagree": 0}, "on_each_pair's_order": {"agree": 1, "disagree": 0}, "mean_difference": -0.625, "mean_absolute_difference_as_percent_of_the_mean_size": 16.3, "mean_absolute_difference_in_changes_between_members_as_percent_of_their_mean_size": 5.3}, "RPBE against r²SCAN": {"on_each_member's_sign": {"agree": 2, "disagree": 0}, "on_each_pair's_order": {"agree": 1, "disagree": 0}, "mean_difference": 0.86, "mean_absolute_difference_as_percent_of_the_mean_size": 22.5, "mean_absolute_difference_in_changes_between_members_as_percent_of_their_mean_size": 8.5}}}]}